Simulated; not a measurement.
{"property": "how strain changes a point defect's energies", "host": "4H-SiC", "formula": "SiC", "defect": "a vacancy of Si", "symbol": "v_Si", "method": "Plane-wave PAW DFT, in a supercell of 400 sites with one k-point at Γ, Gaussian smearing of 0.01 eV and no symmetry, at 0 K and without vibrations, dispersion or spin–orbit coupling. Each charge starts from its own lowest site, structure and spin, which a search of many sites, rebonded shapes and random moves had found in r²SCAN and HSE06, without strain and with an older build. HSE06 relaxed the atoms to 0.005 eV/Å without strain, and to 0.01 at each strain of the series. DD-r²SCAN and r²SCAN each moved the atoms again, without strain. Each method has its own lattice and elastic constants, and its cutoff's middle is 390 eV in HSE06, 450 eV in DD-r²SCAN and 450 eV in r²SCAN. DD-r²SCAN is a dielectric-dependent global hybrid on r²SCAN, whose 15.1% of exact exchange is the inverse of r²SCAN's optical permittivity. G₀W₀ gives only the slope of the host's gap, on r²SCAN's orbitals and lattice and among 6×6×2 k-points. Each relaxed cell was searched for lower electronic states, with an open shell's net spin held. A strained one starts from the unstrained structure and magnetic order, so another form may come lower under strain. Dipoles come from the stress less the perfect supercell's, averaged over the defect's own symmetry. Charged formation energies have Kumagai and Oba's correction, with r²SCAN's static permittivity and its slope in the strain. Their dipoles take the band edge's own slope, in place of the program's estimated offset.", "known_error": "Against measurements, and as a share of their mean size, HSE06 missed the volumes of 12 dopants in Si, Ge, GaAs and diamond by 20% on average, the pressure shifts of 16 levels in Si, Ge, GaAs and InP by 19%, and the traceless dipoles of 6 defects in Si and diamond by 26%, with every clear sign right. Most of those levels' shifts are largely the band's own. No other host was checked, and so no oxide or nitride.", "definitions": "Strain and stress are positive in tension. The conventional cell's a lies along x and its b in the plane of x and y, and tensors are listed as xx, yy, zz, yz, xz and xy. The elastic dipole is minus the formation energy's slope in the strain, with the atoms' chemical potentials fixed. The relaxation volume is that energy's slope in the pressure, where 1 Å³ is 6.24 meV/GPa. It's the crystal's change of volume at a fixed number of sites. An atom's listed neighbours are only its nearest, and may leave out bonds that are over about a tenth longer. So these volumes and the series leave out the new site that a vacancy's atom may take elsewhere, which its formation volume and enthalpy would include. A charged defect's values depend on where its electrons go, and have the Fermi level tied to the valence band's top unless they name the conduction band. Where a strain splits either edge, dipoles and slopes take its mean, while the series takes the highest valence state and the lowest conduction one. Under biaxial strain the crystal is a film on the named plane with a free face, and under uniaxial stress a bar along the named direction with free sides, both by linear elasticity. Slopes are for the printed orientation under each equivalent plane or direction. The series takes at each sign the one that lowers the energy most, as if the defect could turn. Each charge is oriented and turned by itself, so the difference of two charges' printed slopes needn't be a level's. The values hold only for the printed form and its copies under the host's symmetry. Any form on an unlike site or along an unlike bond (basal instead of along c, or the reverse) wasn't strained, though it can lie close in energy and have slopes of the other sign.", "notes": ["At the charge 0: Another spin lay close in the search, so the spin is uncertain.", "By the search it can also take the charge -4 and -3, at which it wasn't strained."], "host_crystal": {"space_group": "P6_3mc", "a_b_c_Å": {"HSE06": [3.073, 3.073, 10.056], "DD-r²SCAN": [3.069, 3.069, 10.048], "r²SCAN": [3.078, 3.078, 10.077]}, "volume_per_atom_Å3": {"HSE06": 10.28, "DD-r²SCAN": 10.25, "r²SCAN": 10.33}, "bulk_modulus_GPa": {"HSE06": 233, "DD-r²SCAN": 235, "r²SCAN": 227}, "elastic_constants_in_HSE06_GPa": {"C11": 528, "C12": 115, "C13": 58, "C33": 577, "C44": 171, "C66": 207}, "band_gap_eV": {"HSE06": 3.15, "DD-r²SCAN": 3.51, "r²SCAN": 2.61}, "gap_under_pressure_meV_per_GPa": {"HSE06": 2.4, "DD-r²SCAN": 3.0, "r²SCAN": 2.2, "G₀W₀": 4.4}, "dipole_to_add_per_unit_charge_for_the_conduction_band_in_HSE06_eV": [-2.6, -2.6, 6.7, 0.0, 0.0, 0.0]}, "states": [{"charge": 0, "net_spin_μB": 0, "structure_in_HSE06": {"point_group_within_0.1_Å": "m", "in_words": "A site of Si, which in the perfect crystal has 4 neighbours at a mean 1.89 Å, is empty, with 4 C at 2.08 to 2.09 Å from its middle. The largest moments, in μB, are -0.55 on C, -0.55 on C, 0.55 on C and 0.54 on C.", "nearest_atoms_Å": ["C -1.70 0.98 -0.71", "C 1.70 0.99 -0.69", "C -0.01 -1.96 -0.69", "C 0.01 -0.01 2.08"]}, "elastic_dipole_eV": {"HSE06": [4.7, 5.9, 5.2, -0.5, 0.8, 1.1], "DD-r²SCAN": [4.7, 5.9, 5.2, -0.5, 0.8, 1.0], "r²SCAN": [4.0, 5.4, 4.8, -0.5, 0.8, 1.2]}, "relaxation_volume_Å3": {"HSE06": 3.6, "DD-r²SCAN": 3.6, "r²SCAN": 3.3}, "slopes_of_the_formation_energy": {"meV_per_%_of_biaxial_strain": {"(0 0 1)": {"HSE06": -95, "DD-r²SCAN": -96, "r²SCAN": -85}}, "meV_per_%_of_strain_under_uniaxial_stress": {"[1 0 0], [0 1 0]": {"HSE06": -30, "DD-r²SCAN": -31, "r²SCAN": -26}, "[1 1 0]": {"HSE06": -53, "DD-r²SCAN": -53, "r²SCAN": -51}}}}, {"charge": -1, "net_spin_μB": 3, "structure_in_HSE06": {"point_group_within_0.04_Å": "3m", "in_words": "A site of Si, which in the perfect crystal has 4 neighbours at a mean 1.89 Å, is empty, with 4 C at 2.04 to 2.05 Å from its middle. The largest moments, in μB, are 0.49 on C, 0.48 on C, 0.48 on C and 0.48 on C.", "nearest_atoms_Å": ["C -1.66 0.96 -0.68", "C 1.66 0.96 -0.68", "C 0.00 -1.92 -0.68", "C 0.00 0.00 2.04"]}, "elastic_dipole_eV": {"HSE06": [2.3, 2.3, 6.0, 0.0, 0.0, 0.0], "DD-r²SCAN": [2.3, 2.3, 6.2, 0.0, 0.0, 0.0], "r²SCAN": [2.1, 2.1, 6.0, 0.0, 0.0, 0.0]}, "relaxation_volume_Å3": {"HSE06": 2.4, "DD-r²SCAN": 2.5, "r²SCAN": 2.4}, "relaxation_volume_with_the_Fermi_level_at_the_conduction_band_Å3": {"HSE06": 2.1, "DD-r²SCAN": 2.0, "r²SCAN": 2.1}, "slopes_of_the_formation_energy": {"meV_per_%_of_biaxial_strain": {"(0 0 1)": {"HSE06": -34, "DD-r²SCAN": -35, "r²SCAN": -32}}, "meV_per_%_of_strain_under_uniaxial_stress": {"[1 0 0], [1 1 0], [0 1 0]": {"HSE06": -13, "DD-r²SCAN": -14, "r²SCAN": -13}}}}, {"charge": -2, "net_spin_μB": 2, "structure_in_HSE06": {"point_group_within_0.04_Å": "3m", "in_words": "A site of Si, which in the perfect crystal has 4 neighbours at a mean 1.88 Å, is empty, with 4 C at 2.05 to 2.06 Å from its middle. The largest moments, in μB, are 0.43 on C, 0.43 on C and 0.43 on C.", "nearest_atoms_Å": ["C 0.00 0.00 2.05", "C -1.68 0.97 -0.70", "C 1.68 0.97 -0.70", "C 0.00 -1.94 -0.70"]}, "elastic_dipole_eV": {"HSE06": [0.6, 0.6, 14.4, 0.0, 0.0, 0.0], "DD-r²SCAN": [0.6, 0.6, 14.7, 0.0, 0.0, 0.0], "r²SCAN": [0.3, 0.3, 14.1, 0.0, 0.0, 0.0]}, "relaxation_volume_Å3": {"HSE06": 3.6, "DD-r²SCAN": 3.6, "r²SCAN": 3.5}, "relaxation_volume_with_the_Fermi_level_at_the_conduction_band_Å3": {"HSE06": 2.9, "DD-r²SCAN": 2.7, "r²SCAN": 2.8}, "slopes_of_the_formation_energy": {"meV_per_%_of_biaxial_strain": {"(0 0 1)": {"HSE06": 16, "DD-r²SCAN": 16, "r²SCAN": 18}}, "meV_per_%_of_strain_under_uniaxial_stress": {"[1 0 0], [1 1 0], [0 1 0]": {"HSE06": 6, "DD-r²SCAN": 6, "r²SCAN": 7}}}}], "levels": [{"transition": "(0/-1)", "above_the_valence_band_eV": {"HSE06": 1.28, "DD-r²SCAN": 1.48, "r²SCAN": 0.9}, "growth_of_its_distance_from_the_valence_band_meV_per_GPa": {"HSE06": -7, "DD-r²SCAN": -7, "r²SCAN": -6}, "growth_of_its_distance_from_the_conduction_band_meV_per_GPa": {"HSE06": 10, "DD-r²SCAN": 10, "r²SCAN": 8}}, {"transition": "(-1/-2)", "notes": ["These charges' lowest forms are different centres, on unlike sites. So this level and its shifts hold only if the defect can move from one to the other."], "above_the_valence_band_eV": {"HSE06": 2.39, "DD-r²SCAN": 2.6, "r²SCAN": 1.98}, "growth_of_its_distance_from_the_valence_band_meV_per_GPa": {"HSE06": 7, "DD-r²SCAN": 7, "r²SCAN": 7}, "growth_of_its_distance_from_the_conduction_band_meV_per_GPa": {"HSE06": -5, "DD-r²SCAN": -4, "r²SCAN": -4}}], "agreement_of_the_methods": "Each of the defect's volumes and slopes has 3 methods. Of the 15 that aren't close to zero, they agree on every sign, and their range is a median 8% of the largest size. They agree on the order of the charges' volumes.", "series_in_HSE06": {"hydrostatic_pressure": {"volume_change_%": [-1.5, 0.0, 1.5], "pressure_GPa": [3.6, 0.0, -3.38], "band_gap_eV": [3.154, 3.146, 3.137], "charge_0": {"change_in_formation_energy_meV": [72, 0, -85], "mean_distance_from_an_empty_site_of_Si_to_its_neighbours_Å": [2.052, 2.081, 2.108]}, "charge_-1": {"change_in_formation_energy_meV": [46, 0, -59], "mean_distance_from_an_empty_site_of_Si_to_its_neighbours_Å": [2.011, 2.039, 2.066]}, "charge_-2": {"change_in_formation_energy_meV": [71, 0, -85], "mean_distance_from_an_empty_site_of_Si_to_its_neighbours_Å": [2.029, 2.058, 2.086]}, "(0/-1)_above_the_valence_band_eV": [1.255, 1.281, 1.307], "(-1/-2)_between_different_centres_above_the_valence_band_eV": [2.416, 2.391, 2.366]}, "biaxial_strain_on_(0 0 1)": {"strain_%": [-2.0, -1.0, 0.0, 1.0, 2.0], "stress_GPa": [-13.71, -6.58, 0.0, 6.06, 11.62], "volume_change_per_unit_strain": 1.8, "band_gap_eV": [2.986, 3.073, 3.146, 3.145, 3.042], "rise_of_the_valence_top_beyond_its_mean_slope_meV": [14, 3, 0, 62, 158], "charge_0": {"change_in_formation_energy_meV": [103, 74, 0, -114, -262], "mean_distance_from_an_empty_site_of_Si_to_its_neighbours_Å": [2.012, 2.047, 2.081, 2.113, 2.145]}, "charge_-1": {"change_in_formation_energy_meV": [-26, 11, 0, -113, -292], "mean_distance_from_an_empty_site_of_Si_to_its_neighbours_Å": [1.973, 2.006, 2.039, 2.071, 2.103]}, "charge_-2": {"change_in_formation_energy_meV": [-160, -48, 0, -130, -370], "mean_distance_from_an_empty_site_of_Si_to_its_neighbours_Å": [1.981, 2.019, 2.058, 2.096, 2.134]}, "(0/-1)_above_the_valence_band_eV": [1.152, 1.217, 1.281, 1.282, 1.25], "(-1/-2)_between_different_centres_above_the_valence_band_eV": [2.257, 2.333, 2.391, 2.374, 2.313]}, "uniaxial_stress_along_[1 0 0]_unless_another_is_named": {"strain_%": [-1.0, 0.0, 1.0], "stress_GPa": [-5.12, 0.0, 4.87], "volume_change_per_unit_strain": 0.71, "band_gap_eV": [3.04, 3.146, 3.068], "rise_of_the_valence_top_beyond_its_mean_slope_meV": [55, 0, 50], "charge_0": {"direction": ["[1 0 0]", null, "[1 1 0]"], "change_in_formation_energy_meV": [19, 0, -60], "mean_distance_from_an_empty_site_of_Si_to_its_neighbours_Å": [2.067, 2.081, 2.093]}, "charge_-1": {"change_in_formation_energy_meV": [-50, 0, -70], "mean_distance_from_an_empty_site_of_Si_to_its_neighbours_Å": [2.026, 2.039, 2.052]}, "charge_-2": {"change_in_formation_energy_meV": [-127, 0, -103], "mean_distance_from_an_empty_site_of_Si_to_its_neighbours_Å": [2.043, 2.058, 2.073]}, "(0/-1)_above_the_valence_band_eV": [1.212, 1.281, 1.27], "(-1/-2)_between_different_centres_above_the_valence_band_eV": [2.314, 2.391, 2.359]}}, "run_times": ["HSE06 relaxation and search for lower states of the perfect supercell, in the DFT code (400 atoms): 36 s on one H200.", "HSE06 relaxation and search for lower states, in the DFT code, 3 runs (399 atoms): 37 to 41 s each on one H200.", "HSE06 relaxations and searches for lower states under strain of the perfect supercell, in the DFT code, 3 runs (400 atoms): 63 to 113 s each on one H200.", "HSE06 relaxations and searches for lower states under strain of the perfect supercell, in the DFT code (400 atoms): 61 s on one H100.", "HSE06 relaxations and searches for lower states under strain, in the DFT code, 3 runs (399 atoms): 168 to 249 s each on one H200.", "DD-r²SCAN relaxation and search for lower states of the perfect supercell, in the DFT code (400 atoms): 45 s on one H100.", "DD-r²SCAN relaxation and search for lower states, in the DFT code, 3 runs (399 atoms): 50 to 75 s each on one H200.", "r²SCAN relaxation and search for lower states of the perfect supercell, in the DFT code (400 atoms): 122 s on 16 vCPUs (AMD EPYC).", "r²SCAN relaxation and search for lower states, in the DFT code, 3 runs (399 atoms): 329 to 526 s each on 16 vCPUs (AMD EPYC, Intel Xeon)."]}